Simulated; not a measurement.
{"material": "I4/mcm Ba₃SiO₅(112) on Fd-3m MgSc₂S₄(110)", "family": "junctions of semiconductors and insulators", "design": {"substrate": "MgSc2S4", "film": "Ba3SiO5", "fit": 1}, "method": "One abrupt interface between two stoichiometric slabs in vacuum, at 0 K, with the film strained to the substrate. Indices are on the axes of each space group's standard setting. Each crystal was relaxed beforehand in r²SCAN+rVV10 in VASP. The learned potential PET-MAD ranked its faces and endings, and with D3 chose the arrangement, and but for magnetic metals and some other magnets set the film's thinning and inner displacements and each slab's far face, which DFT holds as they are. r²SCAN+rVV10 in our DFT code (PAW, 480 eV, dipole correction) relaxed up to 6 Å on each side of the interface, and the same atoms of each slab alone, for up to three pairs of endings. The values are those of the pair with the highest work of separation less the cost of its two cuts, which is the potential's less what the bare slabs gain in DFT. Band edges are those of the unstrained bulk crystals in HSE06, plus any spin–orbit shift from r²SCAN in VASP, lined up by the atoms' potentials in each slab's middle, and followed to the interface along any field there.", "check_against_measurements": {"summary": "The valence offsets were compared with published measurements on 103 pairs, whatever face was measured, and the conduction offsets on 40, many of them derived from measured gaps. They were 0.91 and 0.93 eV off (root mean square). Half of the valence offsets were within 0.38 eV, but 19 missed by over 1 eV, and the worst by 3.9 eV. Sorted afterwards, those with a face that is said to be made neutral by a partly filled plane, or with a warning of a field, did no better than predicting no change, and those with a gap of over 6 eV were about 1.2 eV off. The work and the dipole are unchecked. About a fifth of the library was added after this comparison: most of its magnets, ordered alloys and semimetals, every crystal of over 24 atoms, and those with Pr, Nd or a noble gas.", "properties": {"valence offset": {"bar": "missed, with a mean error in a change of 0.92 eV, against a bar of 0.35 and 1.76 for predicting no change", "least_change_taken_as_resolved": "0.95 eV"}, "conduction offset": {"bar": "missed, with a mean error in a change of 0.70 eV, against a bar of 0.35 and 1.42 for predicting no change", "least_change_taken_as_resolved": "0.95 eV"}}}, "known_limit": "Our DFT code often warns that a k-mesh, which is shifted off Γ, lacks the crystal's symmetry. For 107 bulk crystals with that warning, the HSE06 gaps were within 0.1 eV of VASP's. Its effect on the slabs is untested.", "warnings": ["Nothing tests how far the two crystals would react in time, or whether this interface could be grown. Other faces, endings or oxygen contents can give very different values."], "caution": "Some of these results are doubtful; see the notes after them.", "substrate": {"formula": "MgSc2S4", "space_group": "Fd-3m", "lattice_lengths_A": [10.634, 10.634, 10.634], "face": "(110)", "cells_in_the_ending": 1, "outer_planes_before_relaxing": "ScS₂, Mg₂Sc₂S₄ at 2.0 Å (the cut goes through a plane of Sc₂S₄, and leaves it partly filled, with ScS₂)", "on_the_relaxed_bare_face": "each element's outermost atom lies at a depth of 0.0 Å for S, 0.4 Å for Sc and 1.6 Å for Mg", "hse06_gap_eV": 2.61, "r2scan_rvv10_gap_without_spin_orbit_coupling_eV": 1.96, "spin_orbit_coupling_included": false, "bare_ionisation_energy_eV": 6.32, "bare_electron_affinity_eV": 3.71}, "film": {"formula": "Ba3SiO5", "space_group": "I4/mcm", "lattice_lengths_A": [7.252, 7.252, 11.241], "face": "(112)", "cells_in_the_ending": 1, "outer_planes_before_relaxing": "Ba₂O, BaO₂ at 1.3 Å, O at 1.6 Å, Si₂O₂ at 1.9 Å (the cut goes through a plane of Ba₄O₂, and leaves it partly filled, with Ba₂O)", "on_the_relaxed_bare_face": "each element's outermost atom lies at a depth of 0.0 Å for Ba, 0.1 Å for O and 1.6 Å for Si", "note": "The lattice lengths are the unstrained crystal's, and the bare levels the strained film's.", "hse06_gap_eV": 4.94, "r2scan_rvv10_gap_without_spin_orbit_coupling_eV": 3.93, "spin_orbit_coupling_included": true, "bare_ionisation_energy_eV": 3.34, "bare_electron_affinity_eV": -1.6}, "fit": "1 cell of Ba₃SiO₅(112) on 1 of MgSc₂S₄(110), with [11-1] along [1-10], in 80.0 Å² and 160 atoms; the film is strained by +3.7% and −1.2% in the plane and −0.6% along its normal", "values": {"valence_offset_eV": 0.02, "conduction_offset_eV": 2.36, "work_of_separation_J_per_m2": 1.3, "shortest_distance_across_A": 1.91, "interface_dipole_eV": -2.95, "alignment": "between types I and II, as the two valence edges are nearly level"}, "standard_errors": {}, "definitions": {"valence_offset_eV": "The film's valence edge less the substrate's.", "conduction_offset_eV": "The film's conduction edge less the substrate's.", "work_of_separation_J_per_m2": "The energy to part the interface into two relaxed slabs, with the film still strained.", "shortest_distance_across_A": "The shortest distance between an atom of the substrate and one of the film.", "interface_dipole_eV": "How far joining raises the film's levels against the substrate's, from where a common vacuum level puts them."}, "search": ["the learned potential PET-MAD, with D3's dispersion, relaxed 32 placings, and has a work of separation of 1.33 J/m² for this one", "MgSc₂S₄ ends, before relaxing and in one cell of its face, in ScS₂, Mg₂Sc₂S₄ at 2.0 Å (the cut goes through a plane of Sc₂S₄, and leaves it partly filled, with ScS₂)", "Ba₃SiO₅ ends, before relaxing and in one cell of its face, in Ba₂O, BaO₂ at 1.3 Å, O at 1.6 Å, Si₂O₂ at 1.9 Å (the cut goes through a plane of Ba₄O₂, and leaves it partly filled, with Ba₂O)"], "other_endings": [], "bonding": "shortest distance across 1.91 Å (O–Sc, the film's atom first); contacts within 1.17 times their covalent radii and 0.7 Å of both atoms' shortest: O–Sc 3.8 per nm² at 1.91–2.08 Å, Ba–S 8.8 per nm² at 3.03–3.38 Å, Ba–Mg 1.3 per nm² at 3.70 Å", "structure": {"cell_A": [[7.52, 0.0, 0.0], [0.0, 10.634, 0.0], [0.0, 0.0, 51.2]], "symbols": "S Sc S Mg Mg Sc Sc S S S S S S Sc Sc S S Mg Mg Sc Sc S S S S S S Sc Sc S S Mg Mg Sc Sc S S S S S S Sc Sc S S Mg Mg Sc Sc S S S S S S Sc Sc S S Mg Mg Sc Sc S S S S S Sc S Ba Ba O O O Ba O Si Si O O O Ba O O O Ba Ba Ba Ba O O O Ba O Si Si O O O Ba O O O Ba Ba Ba Ba O O O Ba O Si Si O O O Ba O O O Ba Ba Ba Ba O O O Ba O Si Si O O O Ba O O O Ba Ba Ba Ba O O O Ba O Si Si O O O Ba O O O Ba Ba", "substrate_atoms": 70, "positions_from_the_learned_potential_A": [[3.78, 6.37, 6.56], [3.76, 4.11, 7.08], [3.76, 1.55, 6.89], [3.76, 7.93, 8.39], [7.52, 5.18, 8.96], [2.06, 1.17, 8.73], [5.46, 1.18, 8.73], [5.6, 3.83, 8.69], [5.71, 9.4, 8.64], [1.92, 3.83, 8.69], [1.8, 9.39, 8.63], [3.76, 1.48, 10.51], [0.0, 1.29, 10.29], [0.0, 9.35, 10.4], [3.76, 4.07, 10.59], [3.76, 6.58, 10.61], [7.52, 6.78, 10.65], [0.0, 2.66, 12.4], [3.76, 0.0, 12.4], [5.64, 6.65, 12.4], [1.88, 6.65, 12.4], [1.77, 9.23, 12.4], [1.99, 4.07, 12.4], [5.75, 9.23, 12.4], [5.53, 4.07, 12.4], [0.0, 6.72, 14.17], [3.76, 6.57, 14.17], [3.76, 3.99, 14.28], [0.0, 9.3, 14.28], [0.0, 1.25, 14.39], [3.76, 1.41, 14.39], [3.76, 7.98, 16.16], [0.0, 5.32, 16.16], [1.88, 1.33, 16.16], [5.64, 1.33, 16.16], [5.53, 3.91, 16.16], [5.75, 9.38, 16.16], [1.99, 3.91, 16.16], [1.77, 9.38, 16.16], [3.76, 1.41, 17.93], [0.0, 1.25, 17.93], [0.0, 9.3, 18.04], [3.76, 3.99, 18.04], [3.76, 6.57, 18.15], [0.0, 6.72, 18.15], [7.52, 2.54, 19.86], [3.76, 10.63, 19.93], [5.66, 6.72, 19.91], [1.87, 6.73, 19.9], [1.75, 9.28, 19.92], [1.9, 4.11, 20.01], [5.8, 9.29, 19.97], [5.6, 4.09, 19.98], [0.02, 6.8, 21.7], [3.77, 6.6, 21.57], [3.76, 4.07, 21.87], [0.07, 9.38, 21.96], [0.11, 1.42, 22.06], [3.64, 1.51, 21.84], [3.88, 8.1, 23.44], [0.06, 4.43, 22.24], [1.96, 1.48, 24.06], [5.49, 1.29, 23.38], [5.6, 3.94, 23.6], [5.86, 9.48, 23.81], [1.98, 3.99, 23.71], [1.95, 9.6, 23.6], [4.17, 1.62, 25.41], [3.79, 4.25, 25.98], [3.55, 6.62, 25.23], [1.44, 9.74, 44.49], [4.21, 5.08, 44.64], [2.18, 7.2, 44.49], [3.45, 0.4, 43.35], [3.47, 3.03, 43.63], [5.93, 1.63, 43.54], [1.08, 1.65, 43.45], [2.64, 1.78, 42.98], [2.64, 7.15, 42.94], [6.09, 4.55, 43.2], [6.8, 9.7, 43.23], [4.27, 7.04, 42.82], [6.85, 7.1, 42.69], [2.06, 8.48, 42.17], [2.0, 5.83, 42.19], [2.59, 1.98, 41.35], [4.31, 4.45, 41.08], [4.33, 9.65, 41.18], [0.57, 3.82, 41.33], [0.58, 10.5, 41.08], [5.89, 1.8, 40.95], [6.72, 5.8, 39.97], [6.73, 8.44, 39.96], [1.78, 7.11, 39.76], [4.41, 7.14, 39.57], [6.02, 7.12, 39.28], [6.05, 1.81, 39.31], [2.28, 9.78, 39.29], [2.28, 4.46, 39.29], [0.14, 1.8, 39.0], [2.75, 1.81, 38.78], [5.33, 3.13, 38.64], [5.33, 0.49, 38.64], [6.18, 7.12, 37.65], [0.23, 9.79, 37.41], [0.23, 4.46, 37.41], [3.99, 9.08, 37.41], [3.99, 5.17, 37.41], [1.79, 7.12, 37.17], [2.64, 0.49, 36.18], [2.64, 3.13, 36.18], [5.22, 1.81, 36.04], [0.31, 1.81, 35.82], [1.92, 1.81, 35.52], [1.95, 7.12, 35.54], [5.7, 4.47, 35.53], [5.69, 9.78, 35.53], [3.56, 7.12, 35.24], [6.16, 7.12, 35.02], [1.23, 8.45, 34.88], [1.23, 5.8, 34.88], [2.07, 1.81, 33.89], [3.64, 4.47, 33.65], [3.64, 9.78, 33.65], [7.4, 3.76, 33.65], [7.4, 10.49, 33.65], [5.21, 1.81, 33.41], [6.05, 5.8, 32.42], [6.06, 8.45, 32.41], [1.12, 7.12, 32.28], [3.72, 7.12, 32.06], [5.33, 7.11, 31.75], [5.34, 1.81, 31.77], [1.55, 9.81, 31.77], [1.58, 4.39, 31.58], [6.93, 1.74, 31.41], [2.02, 1.8, 31.12], [4.66, 3.14, 31.06], [4.58, 0.48, 31.17], [5.49, 7.08, 30.12], [6.96, 9.69, 30.02], [7.06, 4.66, 29.91], [3.33, 9.08, 30.0], [3.35, 5.17, 29.64], [1.11, 6.97, 29.9], [2.34, 1.03, 28.42], [2.39, 3.52, 27.34], [5.04, 1.67, 28.33], [0.11, 2.54, 28.22], [1.52, 2.1, 27.51], [1.25, 7.25, 28.3], [5.1, 4.46, 27.36], [4.99, 9.82, 28.2], [2.87, 7.29, 28.09], [5.65, 7.59, 27.2], [0.64, 8.71, 27.94], [0.36, 6.09, 27.61], [1.19, 1.57, 25.96], [2.66, 9.62, 26.57], [7.43, 4.26, 26.05]], "relaxed_positions_A": [[3.78, 6.37, 6.56], [3.76, 4.11, 7.08], [3.76, 1.55, 6.89], [3.76, 7.93, 8.39], [7.52, 5.18, 8.96], [2.06, 1.17, 8.73], [5.46, 1.18, 8.73], [5.6, 3.83, 8.69], [5.71, 9.4, 8.64], [1.92, 3.83, 8.69], [1.8, 9.39, 8.63], [3.76, 1.48, 10.51], [0.0, 1.29, 10.29], [0.0, 9.35, 10.4], [3.76, 4.07, 10.59], [3.76, 6.58, 10.61], [7.52, 6.78, 10.65], [0.0, 2.66, 12.4], [3.76, 0.0, 12.4], [5.64, 6.65, 12.4], [1.88, 6.65, 12.4], [1.77, 9.23, 12.4], [1.99, 4.07, 12.4], [5.75, 9.23, 12.4], [5.53, 4.07, 12.4], [0.0, 6.72, 14.17], [3.76, 6.57, 14.17], [3.76, 3.99, 14.28], [0.0, 9.3, 14.28], [0.0, 1.25, 14.39], [3.76, 1.41, 14.39], [3.76, 7.98, 16.16], [0.0, 5.32, 16.16], [1.88, 1.33, 16.16], [5.64, 1.33, 16.16], [5.53, 3.91, 16.16], [5.75, 9.38, 16.16], [1.99, 3.91, 16.16], [1.77, 9.38, 16.16], [3.76, 1.41, 17.93], [0.0, 1.25, 17.93], [0.0, 9.3, 18.04], [3.76, 3.99, 18.04], [3.76, 6.57, 18.15], [0.0, 6.72, 18.15], [7.52, 2.54, 19.87], [3.77, 10.62, 19.94], [5.66, 6.73, 19.91], [1.87, 6.73, 19.91], [1.75, 9.28, 19.92], [1.91, 4.1, 20.0], [5.81, 9.3, 19.97], [5.59, 4.09, 19.97], [0.02, 6.79, 21.7], [3.77, 6.6, 21.57], [3.76, 4.06, 21.88], [0.08, 9.38, 21.98], [0.11, 1.43, 22.07], [3.64, 1.51, 21.85], [3.89, 8.09, 23.45], [0.07, 4.42, 22.26], [1.97, 1.48, 24.08], [5.49, 1.3, 23.4], [5.6, 3.94, 23.61], [5.87, 9.49, 23.8], [1.99, 3.99, 23.72], [1.96, 9.61, 23.6], [4.17, 1.61, 25.44], [3.81, 4.25, 25.99], [3.56, 6.63, 25.27], [1.43, 9.75, 44.51], [4.19, 5.08, 44.66], [2.17, 7.21, 44.51], [3.43, 0.41, 43.36], [3.45, 3.03, 43.65], [5.92, 1.63, 43.56], [1.06, 1.65, 43.47], [2.63, 1.79, 43.0], [2.63, 7.15, 42.96], [6.07, 4.55, 43.22], [6.79, 9.71, 43.24], [4.26, 7.05, 42.84], [6.83, 7.11, 42.71], [2.04, 8.48, 42.19], [1.98, 5.84, 42.21], [2.58, 1.99, 41.37], [4.29, 4.46, 41.09], [4.32, 9.66, 41.2], [0.55, 3.83, 41.35], [0.57, 10.51, 41.1], [5.88, 1.8, 40.97], [6.7, 5.8, 39.99], [6.71, 8.45, 39.98], [1.76, 7.11, 39.78], [4.39, 7.14, 39.59], [6.01, 7.13, 39.3], [6.04, 1.81, 39.32], [2.26, 9.79, 39.31], [2.26, 4.47, 39.31], [0.13, 1.81, 39.02], [2.73, 1.81, 38.8], [5.32, 3.13, 38.66], [5.31, 0.49, 38.66], [6.16, 7.13, 37.67], [0.21, 9.79, 37.43], [0.21, 4.47, 37.43], [3.97, 9.08, 37.43], [3.97, 5.17, 37.43], [1.78, 7.13, 37.19], [2.62, 0.49, 36.2], [2.62, 3.13, 36.2], [5.21, 1.81, 36.06], [0.29, 1.81, 35.84], [1.9, 1.81, 35.54], [1.93, 7.13, 35.56], [5.68, 4.47, 35.55], [5.68, 9.79, 35.55], [3.54, 7.13, 35.25], [6.15, 7.13, 35.04], [1.21, 8.45, 34.9], [1.21, 5.81, 34.9], [2.06, 1.81, 33.9], [3.63, 4.48, 33.67], [3.63, 9.78, 33.66], [7.39, 3.77, 33.66], [7.39, 10.49, 33.67], [5.19, 1.81, 33.43], [6.04, 5.81, 32.44], [6.04, 8.45, 32.43], [1.1, 7.13, 32.29], [3.71, 7.13, 32.08], [5.31, 7.12, 31.77], [5.32, 1.82, 31.78], [1.54, 9.82, 31.8], [1.57, 4.4, 31.61], [6.91, 1.75, 31.42], [2.01, 1.81, 31.13], [4.63, 3.14, 31.09], [4.56, 0.49, 31.2], [5.47, 7.09, 30.13], [6.95, 9.69, 30.06], [7.04, 4.67, 29.93], [3.31, 9.1, 30.03], [3.32, 5.16, 29.66], [1.1, 6.96, 29.93], [2.35, 1.03, 28.43], [2.41, 3.51, 27.34], [5.06, 1.68, 28.37], [0.14, 2.55, 28.23], [1.54, 2.11, 27.53], [1.25, 7.26, 28.33], [5.12, 4.45, 27.38], [4.98, 9.83, 28.24], [2.87, 7.29, 28.13], [5.63, 7.57, 27.28], [0.65, 8.73, 27.99], [0.36, 6.1, 27.64], [1.21, 1.57, 25.97], [2.65, 9.62, 26.59], [7.45, 4.28, 26.08]], "largest_force_eV_per_A": 0.071}, "notes_on_the_results": {"warnings": ["MgSc₂S₄'s bare levels, and so the dipole, are those of its partly filled plane, and may be far from a real surface's. So may the line-up, where the crystals hardly bond.", "Ba₃SiO₅'s bare levels, and so the dipole, are those of its partly filled plane, and may be far from a real surface's. So may the line-up, where the crystals hardly bond.", "The joined cell has rearranged, moving an atom of Mg in MgSc₂S₄ by 1.7 Å and an atom of O in Ba₃SiO₅ by 1.5 Å, and another search could end elsewhere.", "Alone, the slab of MgSc₂S₄ has rearranged, moving an atom of S by 1.5 Å. Its bare levels are that slab's, and the work is measured against it."]}, "run_times": ["structure search with the learned potential PET-MAD and D3 (160 atoms): 495 s on 16 vCPUs (AMD EPYC).", "r²SCAN+rVV10 potentials and edges of a bulk crystal in our DFT code, 2 runs (14 to 18 atoms): 9 to 10 s each on 16 vCPUs (AMD EPYC).", "HSE06 band edges of a bulk crystal in our DFT code, 2 runs (14 to 18 atoms): 12 to 22 s each on 16 vCPUs (AMD EPYC, Intel Xeon).", "r²SCAN+rVV10 relaxation of a slab in our DFT code, 3 runs (70 to 160 atoms): 33 to 455 s each on 16 vCPUs (AMD EPYC, Intel Xeon).", "r²SCAN+rVV10 single point of a slab in our DFT code, 3 runs (70 to 160 atoms): 24 to 156 s each on 16 vCPUs (AMD EPYC)."]}